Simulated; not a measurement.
{"property": "nucleation of a metal on a surface: a small cluster, flat against heaped", "metal": "Al", "atoms": 3, "substrate": "bare RuO₂(110)", "series": ["Al clusters on bare RuO₂(110), by the number of atoms", "Clusters of 3 atoms on bare RuO₂(110), by the metal", "Clusters of 3 Al atoms, by the substrate"], "slab": "The slab was cut from the bulk crystal, with 3 trilayers. The lowest is held at the bulk's places. Its cell has 108 atoms. This slab's lowest state is magnetic in r²SCAN+rVV10, and more weakly so in RPBE, which wasn't checked against a measurement.", "method": "Plane-wave PAW DFT, with a dipole correction, a 3×3 k-mesh and 0.15 eV of Gaussian smearing, from which the energies are extrapolated to none. PBEsol (cutoff 510 eV) chose the structures. r²SCAN+rVV10 (570 eV) and RPBE (510 eV) relaxed those again wherever they give a value, with no wider search. All are on r²SCAN+rVV10's lattice. In the DFT code each final energy had a search for lower electronic states with collinear spins, which doesn't try every magnetic order. There is no spin–orbit, zero-point or thermal term, and no vibrations were calculated. The free atom is in each method's lowest state, which needn't be the real atom's.", "search": "The learned potentials PET-MAD-S v1.6.0 and PET-OMat-S v1.0.0 (with D3) and a third one relaxed 370 random, grown and altered starts, and any that split or came within 4.3 Å of its periodic image was dropped. PBEsol at 450 eV on a 2×2 k-mesh shifted off Γ began to relax 22 of their low structures, and went on with 9, of which 5 had the full settings. A potential also chose some of the relaxations' steps, but every structure here ends on DFT's own forces (at most 0.06 eV/Å, or 0.08 in the other relaxed methods).", "definitions": "A cluster is heaped if an atom sits on top of others, or stands over 1.2 Å above one and clearly further from the slab, so an upright one counts. Any other is called flat, and can be tilted, puckered or even three-dimensional. Either may be a saddle. One under which a bond of the slab has parted counts apart, as reacted. Reactions, alloying and defects weren't searched for. But for their difference, the energies are of the lower of flat and heaped, and a positive binding is a gain.", "known_errors": "This method missed our own marks against measurements. In r²SCAN+rVV10, dimers' binding on metals had a median error of 47% (0.09 eV; always guessing the measured median gives 34%), too strong in 6 of 14, with the right sign in 10 of 11 changes over 0.1 eV. Lone atoms' binding, nearly all on metals, had a median error of 26% (0.53 eV; always guessing the measured median gives 15%), too strong in 21 of 26, with the right sign in 48 of 62 changes over 0.1 eV. Whether the flat cluster of six is the lower gave the observed wetting in 50 of 59 pairs, and wrongly said 'wets' in 9 and 'does not wet' in 0, while guessing that metals alone are wetted gets 50. No nitride, silica or passivated face was among these. A search of twice the effort from another seed, on 25 random pairs of this sort, ended over 0.1 eV lower for 8 of 129 structures and as much higher for 1 (by at most 1.2 eV, or 11% of that one's binding against free atoms). It found 6 forms that the first hadn't, and missed 3. With a denser mesh (and a metal one layer thicker) or a wider sheet, the binding per atom of 12 clusters of four against free atoms moved by at most 0.09 eV (2%). Heaped less flat moved by at most 0.11 eV (10% of its mean size), but for one case whose new search missed the lowest heap, by 2.0 eV.", "doubts": ["Some of these results are doubtful; see the notes after them."], "energies_eV": {"heaped less flat, for the whole cluster (positive if flat is lower)": {"PBEsol": 1.65, "r²SCAN+rVV10": 1.57, "RPBE": 1.05}, "binding per atom, against lone adatoms": {"PBEsol": 0.24, "r²SCAN+rVV10": -0.04, "RPBE": 0.0}, "binding of the last atom, against a lone adatom": {"PBEsol": -0.39, "r²SCAN+rVV10": -0.77, "RPBE": -0.74}, "energy per atom over the bulk metal": {"PBEsol": -0.98, "r²SCAN+rVV10": -1.17, "RPBE": -0.76}, "binding per atom, against free atoms": {"PBEsol": 4.79, "r²SCAN+rVV10": 4.9, "RPBE": 3.91}}, "agreement_on_the_sign": {"heaped less flat, for the whole cluster (positive if flat is lower)": "all 3 methods agree", "binding per atom, against lone adatoms": "too close to tell, as a value is within 0.04 eV of zero"}, "reacted_over_the_lowest_intact_in_PBEsol_eV": -2.79, "structures_in_PBEsol": {"surface_cell_ang": [[11.25, 0.0], [-4.16, 10.45]], "flat": {"shape": "planar", "raised_atoms": 0, "distances_between_neighbours_ang": [2.8, 2.94], "each_atom's_nearest_in_the_slab_ang": ["O 1.84, O 1.87, O 1.89", "O 1.79, O 1.91", "O 1.76, O 1.88"], "heights_over_the_clean_slab's_highest_atom_but_H_ang": [0.45, 0.58, 0.56], "largest_move_of_a_slab_atom_but_H_ang": 0.48, "bader_charge_e": 4.99, "atoms'_Hirshfeld_moments_muB": [0.0, 0.0, 0.0], "moment_of_the_cell_muB": 2.6, "work_function_eV": 4.48, "binding_within_the_cluster_lifted_off_and_frozen_eV": 3.81, "binding_of_that_frozen_cluster_to_the_slab_eV": 10.57, "distance_to_its_periodic_image_ang": 7.9, "atoms_from_its_middle_ang": ["Al -1.49 -1.36 -0.08", "Al -0.46 1.39 0.05", "Al 1.95 -0.03 0.03"], "nearest_slab_atoms_ang": ["O 2.64 1.54 -0.36", "O -0.13 3.11 -0.31", "O -3.27 -1.76 -0.38", "O -1.23 -1.23 -1.93", "O 2.83 -0.93 -1.37", "O -0.95 -3.16 -0.32", "O 0.19 0.83 -1.66", "Ru 0.77 -1.14 -1.78", "Ru -2.31 -2.89 -1.79", "Ru -1.88 0.71 -1.81", "Ru 1.33 2.49 -1.69", "Ru 3.98 0.74 -1.69", "O -2.44 2.59 -1.66", "O 5.22 -0.13 -0.56", "Ru -1.33 4.17 -1.61"]}, "heaped": {"shape": "planar", "raised_atoms": 1, "distances_between_neighbours_ang": [2.49, 2.52], "each_atom's_nearest_in_the_slab_ang": ["Ru 3.13, O 3.45, O 3.53", "O 1.74, O 1.84", "O 1.83, O 1.83, O 1.94"], "heights_over_the_clean_slab's_highest_atom_but_H_ang": [2.05, 0.66, 0.72], "largest_move_of_a_slab_atom_but_H_ang": 0.31, "atoms'_Hirshfeld_moments_muB": [0.0, 0.0, 0.0], "moment_of_the_cell_muB": 2.6, "work_function_eV": 4.54, "binding_within_the_cluster_lifted_off_and_frozen_eV": 3.85, "binding_of_that_frozen_cluster_to_the_slab_eV": 8.88, "distance_to_its_periodic_image_ang": 7.7, "atoms_from_its_middle_ang": ["Al -0.05 0.05 0.91", "Al -1.88 -0.92 -0.48", "Al 1.93 0.87 -0.42"], "nearest_slab_atoms_ang": ["O -2.26 -2.56 -0.92", "O 3.69 0.88 -0.89", "O 1.39 2.52 -1.02", "O -2.47 -0.08 -2.01", "O 1.59 0.20 -2.22", "Ru 2.72 1.88 -2.42", "Ru -0.39 0.07 -2.21", "Ru -3.62 -1.76 -2.30", "O 0.20 -1.83 -2.22", "O -4.87 -0.88 -1.16", "Ru -0.92 -3.43 -2.24", "Ru 2.14 -1.73 -2.45"]}, "reacted": {"shape": "planar", "distances_between_neighbours_ang": [2.64, 2.89], "each_atom's_nearest_in_the_slab_ang": ["O 1.72, O 1.77, O 1.86", "O 1.72, O 1.86", "O 1.70, O 1.70, O 1.76"], "heights_over_the_clean_slab's_highest_atom_but_H_ang": [0.56, 0.5, 1.41], "slab_bonds_parted": {"O–Ru": 7}, "largest_move_of_a_slab_atom_but_H_ang": 2.72, "bader_charge_e": 6.86, "atoms'_Hirshfeld_moments_muB": [0.0, 0.0, 0.0], "moment_of_the_cell_muB": 2.4, "work_function_eV": 5.25, "distance_to_its_periodic_image_ang": 6.9, "atoms_from_its_middle_ang": ["Al -1.77 1.94 -0.26", "Al 1.92 -1.65 -0.32", "Al -0.15 -0.29 0.59"], "nearest_slab_atoms_ang": ["O -0.81 1.23 0.97", "O 1.18 -1.19 1.16", "O -0.89 -1.11 -0.78", "O -3.25 1.09 -0.71", "O 1.85 -0.05 -1.27", "O -0.93 1.65 -1.90", "Ru 3.02 -3.29 -1.87", "Ru -1.62 3.73 -2.04", "Ru 0.21 -2.34 -2.08", "Ru -2.06 -0.01 -2.05", "O 4.20 -1.71 -1.98", "O -3.56 3.60 -1.87", "O 1.73 -2.61 -3.21", "Ru 3.65 0.19 -2.11", "O 0.39 3.71 -1.95", "Ru -4.60 1.94 -1.96", "Ru 1.09 1.88 -2.06"]}}, "lone_adatom": {"binding_against_the_free_atom_eV": {"PBEsol": 4.56, "r²SCAN+rVV10": 4.95, "RPBE": 3.91}, "in_PBEsol": {"each_atom's_nearest_in_the_slab_ang": ["O 1.84, O 1.84, O 1.92"], "heights_over_the_clean_slab's_highest_atom_but_H_ang": [0.76], "largest_move_of_a_slab_atom_but_H_ang": 0.26, "bader_charge_e": 1.78, "atoms'_Hirshfeld_moments_muB": [-0.6], "moment_of_the_cell_muB": 4.8, "work_function_eV": 4.99}}, "free_atom's_unpaired_electrons": {"PBEsol": 1.0, "r²SCAN+rVV10": 1.0, "RPBE": 1.0}, "bulk_metal_cohesive_energy_eV": {"PBEsol": 3.81, "r²SCAN+rVV10": 3.74, "RPBE": 3.16}, "clean_slab_in_PBEsol": {"work_function_eV": 5.39}, "other_runs": "Those of the lone adatom, the clean slab and the other references are in this pair's record of two atoms, and each smaller cluster's in its own.", "notes_on_the_results": {"doubts": ["With 2 and 3 Al a reacted structure lies lower in PBEsol, so the intact ones that the energies use are only metastable.", "The clean slab is magnetic in PBEsol, r²SCAN+rVV10 and RPBE, which may be an artefact, and the energies there include whatever of that magnetism the metal quenches."]}, "run_times": ["relaxations with a learned potential, and not DFT, 4 runs (111 atoms): 1 to 18 s each on one shared H100.", "search for a cluster's structures on the learned potential PET-MAD-S v1.6.0 (111 atoms): 703 s on 8 vCPUs (Intel Xeon).", "search for a cluster's structures on the learned potential PET-OMat-S v1.0.0 (111 atoms): 677 s on 8 vCPUs (AMD EPYC).", "PBEsol points of a first look at a cluster, in the DFT code, 9 runs (111 atoms): 107 to 462 s each on 16 vCPUs (AMD EPYC, AMD EPYC 9755, Intel Xeon, Intel Xeon 6975P-C).", "PBEsol points of a first look at a cluster (first steps chosen on PET-MAD-S v1.6.0, corrected to them), in the DFT code, 6 runs (111 atoms): 153 to 795 s each on 16 vCPUs (AMD EPYC, AMD EPYC 9755, Intel Xeon, Intel Xeon 6975P-C, Intel Xeon Platinum 8488C).", "PBEsol points of a first look at a cluster (first steps chosen on PET-OMat-S v1.0.0, corrected to them), in the DFT code, 7 runs (111 atoms): 112 to 379 s each on 16 vCPUs (AMD EPYC, AMD EPYC 9755, Intel Xeon).", "PBEsol points that relax a cluster (first steps chosen on PET-MAD-S v1.6.0, corrected to them), in the DFT code, 4 runs (111 atoms): 93 to 499 s each on 16 vCPUs (AMD EPYC, Intel Xeon, Intel Xeon 6975P-C, Intel Xeon Platinum 8175M).", "PBEsol points that relax a cluster, in the DFT code, 3 runs (111 atoms): 311 to 1,309 s each on 16 vCPUs (AMD EPYC 9755, Intel Xeon 6975P-C).", "PBEsol points that relax a cluster (first steps chosen on PET-OMat-S v1.0.0, corrected to them), in the DFT code (111 atoms): 104 s on 16 vCPUs (Intel Xeon 6975P-C).", "PBEsol points that relax a cluster, with the search for lower states (first steps chosen on PET-MAD-S v1.6.0, corrected to them), in the DFT code, 2 runs (111 atoms): 303 to 860 s each on 32 vCPUs (AMD EPYC, Intel Xeon).", "PBEsol points that relax a cluster, with the search for lower states (first steps chosen on PET-OMat-S v1.0.0, corrected to them), in the DFT code, 2 runs (111 atoms): 833 to 1,631 s each on 32 vCPUs (AMD EPYC, Intel Xeon).", "PBEsol points that relax a cluster, with the search for lower states, in the DFT code (111 atoms): 654 s on 32 vCPUs (AMD EPYC).", "r²SCAN+rVV10 points that relax a cluster, with the search for lower states (first steps chosen on PET-MAD-S v1.6.0, corrected to them), in the DFT code (111 atoms): 848 s on 32 vCPUs (Intel Xeon).", "RPBE points that relax a cluster, with the search for lower states (first steps chosen on PET-MAD-S v1.6.0, corrected to them), in the DFT code (111 atoms): 518 s on 32 vCPUs (AMD EPYC).", "PBEsol single points of a cluster lifted off its slab, with the search for lower states, in the DFT code, 2 runs (3 atoms): 33 to 83 s each on 8 vCPUs (AMD EPYC, Intel Xeon).", "r²SCAN+rVV10 points that relax a cluster, with the search for lower states, in the DFT code (111 atoms): 1,182 s on 32 vCPUs (AMD EPYC).", "RPBE points that relax a cluster, with the search for lower states, in the DFT code (111 atoms): 1,573 s on 32 vCPUs (Intel Xeon)."]}